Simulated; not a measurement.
{"formula": "Hf2V2Rh", "space_group": "I4/mmm", "property": "orbital make-up of the electronic states", "method": {"name": "r²SCAN, with Löwdin's projections of the states", "program": "our DFT code", "known_error": "In our tests on 61 crystals, our DFT code and VASP agreed within 0.05 eV on a centre and 1 point on a share nine times in ten, but another choice of orbitals often changes a share by 10 to 60% of itself, and typically moves a centre by 0.1 eV, or by 0.3 for an early metal's d and 0.7 for a metal's p."}, "notes": ["Our DFT code projects the states on free atoms' orbitals, made orthogonal by Löwdin's method, and our own script averages over energy, so counts and shares are approximate.", "A shell's centre is the mean energy of the middle 80% of its filled states, over all its element's atoms, and its marks are the means around their 10% and 90% points. Its count includes its share of the bonds, so a formally empty shell has one too.", "Energies are from the Fermi level, and states are counted down to −12 eV, or −17 for Hf 5d and V 3d. A shell may have gaps between its marks, so its centre is a mean and needn't be a level. Weight in a distant band can pull a mark far out, and the centre too.", "Densities of states are of both spins, and are converged to about 5%, except beside narrow peaks and in dips. Those at the Fermi level are averaged over about 0.1 eV, so beside a steep edge they take in its tail.", "The rest of the states lies in shells that aren't named, such as most elements' outer s, or in no orbital, as between the atoms. Most metals' empty p shells aren't projected on, so their neighbours' counts and shares take in part of that weight.", "These states are calculated without spin–orbit coupling, which would split Hf 5d.", "The remaining notes are on the crystal's structure and ground state.", "r²SCAN can give a metal moments that are too large, or that the real one lacks, and can choose the wrong order."], "caution": "The crystal's structure or ground state is in some doubt; see the notes after the results.", "values": {"filled_shells": {"Hf 5d": {"electrons_per_atom": 3.0, "centre_eV": -2.32, "lower_mark_eV": -4.4, "upper_mark_eV": -0.5}, "V 3d": {"electrons_per_atom": 3.9, "centre_eV": -1.39, "lower_mark_eV": -2.8, "upper_mark_eV": -0.4}, "Rh 4d": {"electrons_per_atom": 8.3, "centre_eV": -3.29, "lower_mark_eV": -4.6, "upper_mark_eV": -1.6}}, "states_at_the_fermi_level_per_eV_per_atom": 0.77, "mean_states_per_eV_per_atom_in_ranges_from_the_fermi_level": {"−1.5 to 0 eV": 1.08, "−0.3 to 0 eV": 0.76, "0 to 0.3 eV": 0.75, "0 to 1.5 eV": 0.87}, "shares_at_the_fermi_level_percent": {"V 3d": 47, "Hf 5d": 30, "Rh 4d": 11, "the rest": 13}, "states_at_the_fermi_level_per_eV_per_atom_of_its_element": {"Hf 5d": 0.58, "V 3d": 0.9, "Rh 4d": 0.42}}, "structure": {"cell": {"a": 3.236, "c": 16.034}, "sites": [["Hf", "4e", 0, 0, 0.3981], ["V", "4e", 0, 0, 0.2088], ["Rh", "2a", 0, 0, 0]], "relaxed_in": "r²SCAN", "starting_structure": "a guess, made by putting other elements into a known structure and scaling its cell"}, "ground_state": {"method": "r²SCAN", "program": "our DFT code", "energy_above_hull_meV_per_atom": 37, "magnetic_order": "antiferromagnetic"}, "notes_on_the_results": {"notes": ["Within 1.5 eV of the Fermi level the density of states, per eV and atom and averaged over about 0.1 eV, is highest (1.41) at −0.95 eV. Within 1.5 eV of the Fermi level it is lowest (0.60) at +0.55 eV.", "The remaining notes are on the crystal's structure and ground state.", "In its magnetic order, a distortion strains the crystal by up to 0.4% and shifts atoms by up to 0.01 Å, which is averaged out in the structure that is given."]}, "run_times": {"this_property": ["Our DFT code, r²SCAN single point with density of states (20 atoms, 256 k-points, 1,575-point k-mesh for the density of states, spin-polarised): 12 min on 16 vCPUs (AMD EPYC)."]}}